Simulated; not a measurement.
{"formula": "Hf3Ir2Si3", "space_group": "Cmcm", "property": "plasma frequency and Fermi velocity", "method": {"name": "r²SCAN", "program": "The DFT code and BoltzTraP2 26.3.1", "known_error": "In our tests on 28 metals, its plasma frequencies missed the measured ones by 13% in the median and were mostly too high, most of all in the magnets Fe and FeSn, at 1.7 and 2.6 times the measured."}, "notes": ["BoltzTraP2 interpolated the bands from 2615 irreducible k-points. The sums over the Fermi surface are at 300 K, without spin–orbit coupling. The plasma frequency is Drude's, unscreened. All electrons are taken to have one mean free path λ, which isn't calculated. Correlations that make electrons heavier are left out."], "values": {"plasma_frequency_eV": 3.41, "rms_fermi_velocity_1e5_m_per_s": 3.77, "resistivity_times_mean_free_path_1e-16_ohm_m2": 17.4, "lowest_plasma_frequency_eV": 3.37, "highest_plasma_frequency_eV": 3.43, "resistivity_times_mean_free_path_along_best_axis_1e-16_ohm_m2": 15.8, "resistivity_times_mean_free_path_along_worst_axis_1e-16_ohm_m2": 19.1}, "structure": {"cell": {"a": 3.923, "b": 10.271, "c": 12.857}, "sites": [["Hf", "4c", 0, 0.1404, 0.25], ["Hf", "8f", 0, 0.4299, 0.119], ["Ir", "8f", 0, 0.2783, 0.5838], ["Si", "4c", 0, 0.844, 0.25], ["Si", "8f", 0, 0.1019, 0.0421]], "relaxed_in": "r²SCAN", "starting_structure": "a guess, made by putting other elements into another crystal's structure, and relaxing or resizing it with learned potentials"}, "ground_state": {"method": "r²SCAN", "program": "dft", "energy_above_hull_meV_per_atom": 46, "magnetic_order": "none"}, "notes_on_the_results": {"notes": ["The plasma frequency is 3.43 eV along a, 3.42 along c and 3.37 along b, with a root mean square of 3.41. On their own k-mesh, these sums have 0.51 states per eV and atom at the Fermi level.", "The resistivity times λ is 15.8 × 10⁻¹⁶ Ω m² along a, 17.8 along c and 19.1 along b, with a harmonic mean of 17.4."]}, "run_times": {"this_property": ["r²SCAN single point with band energies, 11 runs (16 atoms, 160 k-points): from 9 s (bands at 60 k-points) to 97 s (bands at 176 k-points) on 16 vCPUs, summing to 9.1 min.", "BoltzTraP2, band interpolation and Boltzmann transport, 5 runs (16 atoms, 9 bands): from 4 s (60 irreducible k-points) to 37 s (2,615 irreducible k-points) on 4 vCPUs, summing to 62 s.", "Together these used 2.5 vCPU-hours."]}}